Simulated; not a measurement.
{"material": "amorphous Si₇₁La₂₁Ti₈ oxide", "family": "silicate, aluminate and oxynitride glasses", "design": {"Al": 0, "Mg": 0, "Sr": 0, "La": 21, "Y": 0, "Sc": 0, "Ta": 0, "Ti": 8, "nitrogen": 0}, "nominal_atomic_percent": {"Si": 24.52, "La": 7.25, "Ti": 2.76, "O": 65.46}, "method": "One small cell of this glass, which a learned potential quenched from the melt. r²SCAN in the DFT code relaxed the atoms without spin, in a cell whose volume the potential had set, and HSE06 was run on the result. A gap lies between a cell's highest filled and lowest empty levels at Γ, so tail and defect states count. The formation energy is from the elements' crystals and O₂ and N₂ molecules, with no correction. The quench is many orders of magnitude faster than any real melt's, and the glass has no hydrogen or pores, so a deposited film may be denser or lighter. This composition may crystallise or unmix when it is really melted.", "check_against_measurements": "None of these values has been checked against measurements.", "atoms_in_the_cell": {"La": 6, "O": 53, "Si": 20, "Ti": 2}, "shows_crystalline_order": false, "formation_energy_ev_per_atom": -3.1, "r2scan_gap_ev": 3.436, "hse06_gap_ev": 4.758, "relaxation": {"converged": true, "steps": 13, "energy_change_ev": -0.207, "largest_force_left_ev_per_angstrom": 0.047}, "structure_from_the_learned_potential": {"cubic_cell_side_angstrom": 10.711, "positions_angstrom": {"La": [[0.024, 2.613, 7.808], [0.684, 2.16, 3.379], [4.646, 3.662, 0.967], [2.934, 7.238, 5.855], [10.272, 8.225, 3.933], [5.12, 6.17, 8.759]], "O": [[4.735, 1.472, 9.987], [5.873, 7.682, 2.045], [9.098, 5.61, 5.464], [5.095, 0.895, 3.654], [10.512, 0.198, 4.336], [0.122, 3.559, 5.464], [6.434, 4.396, 9.973], [3.219, 2.57, 2.606], [3.462, 8.7, 1.547], [4.089, 5.453, 5.145], [7.247, 7.84, 8.698], [8.335, 7.949, 2.949], [6.71, 1.135, 5.721], [7.112, 10.003, 7.341], [0.715, 1.946, 1.191], [9.934, 5.127, 0.604], [3.341, 4.431, 9.841], [2.342, 3.523, 7.651], [3.622, 0.938, 7.319], [5.546, 9.948, 0.618], [7.636, 7.635, 6.137], [2.772, 6.185, 7.967], [5.177, 3.287, 8.001], [10.538, 8.973, 6.118], [9.138, 9.254, 10.018], [7.723, 2.05, 7.906], [9.286, 0.641, 6.658], [9.048, 4.09, 8.935], [2.624, 0.084, 2.724], [2.901, 9.553, 5.716], [7.362, 0.449, 9.872], [4.785, 7.542, 10.361], [10.093, 4.57, 3.198], [1.826, 1.802, 9.411], [5.698, 3.293, 4.584], [8.698, 3.08, 1.597], [7.762, 5.507, 2.15], [10.178, 0.878, 9.846], [5.021, 4.945, 2.665], [9.581, 6.748, 9.278], [0.963, 8.753, 2.29], [8.729, 0.452, 1.317], [1.092, 0.603, 6.642], [7.598, 1.704, 3.453], [0.721, 4.852, 9.145], [7.795, 7.311, 0.406], [7.095, 5.207, 7.22], [6.628, 5.716, 4.631], [6.413, 1.741, 1.144], [1.677, 10.351, 0.291], [0.821, 6.188, 4.797], [5.216, 7.939, 7.101], [2.78, 1.401, 4.872]], "Si": [[5.944, 0.64, 10.676], [7.401, 7.122, 1.964], [7.887, 1.731, 1.882], [4.927, 8.45, 0.949], [8.857, 0.074, 10.425], [9.928, 5.22, 9.692], [3.537, 1.229, 3.413], [7.581, 6.018, 5.874], [6.249, 1.813, 4.366], [2.279, 4.816, 8.659], [7.658, 0.751, 6.94], [8.466, 7.813, 9.772], [10.449, 4.989, 4.8], [10.517, 10.545, 5.912], [5.272, 4.869, 4.242], [9.082, 4.63, 1.886], [2.154, 9.611, 1.683], [6.737, 8.441, 7.245], [2.68, 0.348, 6.153], [1.001, 1.074, 10.597]], "Ti": [[7.03, 3.714, 8.43], [3.694, 2.311, 8.496]]}}, "structure_relaxed_by_dft": {"cubic_cell_side_angstrom": 10.711, "positions_angstrom": {"La": [[0.046, 2.575, 7.85], [0.772, 2.159, 3.433], [4.664, 3.727, 1.013], [2.758, 7.223, 5.834], [10.212, 8.283, 3.921], [5.109, 6.212, 8.639]], "O": [[4.746, 1.504, 9.974], [5.854, 7.688, 2.036], [9.033, 5.5, 5.443], [5.176, 0.865, 3.727], [10.569, 0.201, 4.307], [0.152, 3.575, 5.434], [6.458, 4.372, 9.897], [3.326, 2.496, 2.566], [3.396, 8.568, 1.473], [4.046, 5.495, 5.242], [7.32, 7.899, 8.673], [8.314, 7.896, 2.894], [6.739, 1.315, 5.802], [7.228, 10.033, 7.254], [0.678, 1.949, 1.248], [9.893, 5.124, 0.601], [3.434, 4.346, 9.748], [2.35, 3.508, 7.634], [3.64, 0.969, 7.316], [5.431, 9.924, 0.574], [7.728, 7.635, 6.118], [2.738, 6.175, 7.966], [5.261, 3.216, 7.893], [10.541, 9.016, 6.127], [9.141, 9.219, 10.182], [7.831, 2.026, 8.012], [9.337, 0.731, 6.579], [9.087, 4.144, 8.887], [2.762, 10.71, 2.716], [2.893, 9.537, 5.767], [7.332, 0.387, 9.942], [4.827, 7.455, 10.356], [10.024, 4.518, 3.168], [1.725, 1.81, 9.441], [5.629, 3.344, 4.543], [8.584, 3.081, 1.482], [7.689, 5.463, 2.133], [10.118, 0.857, 9.929], [4.862, 5.05, 2.717], [9.63, 6.77, 9.291], [0.973, 8.77, 2.355], [8.674, 0.44, 1.402], [1.123, 0.651, 6.613], [7.611, 1.811, 3.491], [0.764, 4.838, 9.204], [7.738, 7.211, 0.355], [7.071, 5.243, 7.216], [6.556, 5.774, 4.651], [6.339, 1.688, 1.208], [1.66, 10.363, 0.34], [0.724, 6.208, 4.744], [5.306, 7.986, 7.076], [2.828, 1.36, 4.842]], "Si": [[5.892, 0.628, 10.693], [7.365, 7.087, 1.932], [7.828, 1.732, 1.906], [4.894, 8.398, 0.918], [8.823, 0.043, 10.519], [9.963, 5.239, 9.696], [3.625, 1.167, 3.404], [7.571, 6.029, 5.857], [6.257, 1.883, 4.404], [2.304, 4.786, 8.651], [7.735, 0.819, 6.946], [8.478, 7.798, 9.795], [10.401, 4.968, 4.765], [10.561, 10.572, 5.888], [5.199, 4.931, 4.281], [9.022, 4.597, 1.859], [2.159, 9.578, 1.693], [6.827, 8.468, 7.207], [2.707, 0.344, 6.154], [0.959, 1.072, 10.652]], "Ti": [[7.106, 3.743, 8.405], [3.801, 2.37, 8.456]]}}, "run_times": ["a learned potential's quench at 7 K/ps in LAMMPS, 4 melts to a run, 4 runs (397 to 402 atoms): 3,280 to 4,362 s each on 4 vCPUs (AMD EPYC).", "a learned potential's quench of 6 small cells in LAMMPS (81 atoms): 201 s on 4 vCPUs (AMD EPYC).", "r²SCAN relaxation, 6 runs (81 atoms): 50 to 70 s each on 16 vCPUs (AMD EPYC, Intel Xeon).", "r²SCAN single point, 6 runs (81 atoms): 11 to 20 s each on 16 vCPUs (AMD EPYC, Intel Xeon).", "HSE06 single point, 6 runs (81 atoms): 19 to 30 s each on 16 vCPUs (AMD EPYC)."]}